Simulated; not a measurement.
{"series": "Thermal ALD from MoOCl4 and (CH3)2NNH2", "what_changes": "the film or its face", "about": "These values are gathered from the members' own records, and the series may have further members that aren't given here. A pair of members is compared in the methods that have both. The methods disagree on it if two put it in opposite orders, each by more than any stated margin, and it's otherwise too close to tell if one is within that margin. Signs are counted likewise. A percentage is null where the mean size is within the margin. Agreement between methods doesn't show that they're right.", "quantities": [{"quantity": "the width of the film's window of self-limited growth up to 400 °C, in K (25 for each temperature in it)", "methods_and_checks": ["Our own mean-field simulations of thermal ALD on one face of the film, every 25 °C from 50 to 650 °C, with rate constants from plane-wave DFT: rev-vdW-DF2's structures and vibrations, and each functional's single points. Doses are 10 Pa of the precursor for 2 s and 100 Pa of each co-reactant for 10 s. optB88-vdW is close kin to rev-vdW-DF2, and RPBE has no dispersion, which can give a molecule a false barrier to landing. The model has only the film's own surface and buries free carbon only where a quantity says so, so it can miss the decomposition that ends a real window. It assumes that by-products never return, so that an uphill cycle can run, that a dose of Si or B limits itself, and that just one layer of a compound film can react in a cycle, and mixes freely. It also assumes that H and a co-reactant's own species don't crowd the precursor's, though in DFT's layers they do. Many windows rest on that, so a note gives rev-vdW-DF2's value with shared crowding where it differs. Each cycle has its own list of steps, whose choice can change a carbon-bearing precursor's growth hundreds of times, and decide whether there is any. A full layer can jam, since a step's products need their whole size in it, which can give a false lack of growth. Growth can be very sensitive to those sizes: making one residue 7% smaller cut one cycle's a hundredfold, and giving fragments that differ only in H their own sizes, in place of one, moved some onsets by over 200 K, in several functionals alike. Growth counts as the film's where it's near its composition, the precursor doesn't go on depositing with its residues, and no one foreign solid stays favoured, with over one atom a nm² of its foreign elements on the face, through all the doses (in unlimited growth, the precursor's) of the last cycle, or of most of the last ones where they swing. One usually is after some dose, so a real film may be impure. Growth doesn't count as self-limited where a longer dose of the precursor, or of a co-reactant with Al or Zn, was found to raise the deposit steeply, to several layers. All four functionals put every checked deposition from a halide, a carbonyl or RuO4 too far uphill, by about half of its enthalpy's mean size, so a lack of growth, or etching, may be false even where they agree. This model missed our pass mark against published processes (70% of each outcome right, and temperatures within 50 K, better than guessing their median and 75% in order). So did an earlier version, whose cases guided its changes. It ran at its own doses, on flat faces, and is fitted to no case, but wasn't built blind to any. Growth counted, self-limited or not, at any temperature that the paper tried, unless one foreign solid stayed favoured. The figures are rev-vdW-DF2's. Its new cases are too few for a pass. Of 6 processes that grew the metal, it grew it in 3, but all of those are just old cases with one more dose. In 6 that grew an oxide or a nitride, it grew no metal, but nothing else either. For 7 precursors, its temperatures of decomposition were a mean 219 K from the published ones (42% of the absolute temperature; +162 K with its sign), or 120 K (23%; +40 K) if their carbon can become graphite, against 85 K for guessing their median. Many of the published ones are only upper bounds, and one is disputed. On the old cases, which are no test of the changes, it grew the metal in 19 of the 24 that did (RPBE in 4, and rev-vdW-DF2 in 2 if every adsorbate crowds every other), and wrongly in 3 of the 11 that didn't. It was off by 78 K (16%; +58 K) in 18 lowest reported temperatures of growth, against 47 K for guessing, and by 267 K (50%; +255 K) in 8 of decomposition, or 126 K (24%; +37 K) with graphite, against 86 K. Temperatures outside 50 to 650 °C count as those ends, and without graphite 9 of the 15 precursors didn't decompose below 650 °C. Most of the processes that grew the metal burn the ligands of Ru, Rh or Ir, and none confirms the model's growth from a chloride, or of a silicide or an aluminide. The model also missed our pass mark on published processes for Co, Cu, Ni, Pt, W and four nitrides, with no silicide or aluminide among them. They were listed beforehand, but the model was then changed after runs on closely related cycles, and a few weren't calculated. In rev-vdW-DF2 it grew the metal in 13 of 15 that did (7 if every adsorbate crowds every other, and 4 in RPBE), though two of those were only a Cu precursor's own decomposition. The count stayed at 13 until more of nitrogen's steps were added, which made it 14, but that came after these results had been seen, so the gain is no test. It grew the metal in just 2 of 12 more that had been set aside as poorer tests. It grew a conducting nitride in 2 of 10 that did, and only from 450 °C. Of 28 that gave an oxide, another nitride or nothing, it wrongly grew the conductor in 11 (4 with that crowding), and nothing in 14. With O₂ or O₃ as the only co-reactant, all 12 processes of Co, Cu, Ni and W really gave oxides, but it gave the metal in 7. It was off by a mean 122 K (23% of the absolute temperature; +89 K with its sign) in 11 lowest reported temperatures of growth, most of all on the nitrides, against 79 K for guessing their median. In 11 temperatures of decomposition, many only bounds and none on Cu or Ni, it was off by 264 K (51%; +264 K), or 135 K (26%; +84 K) with graphite, against 66 K. Those figures count as 650 °C the 2 that didn't grow below that, and the 7 that didn't decompose (1 with graphite)."], "members": [{"member": "Mo(110)", "note": "Near or below the simulated amounts of O*, DFT's layers rebuild the face or react, so their saturation is unsure, and a real face may go on reacting.", "rev-vdW-DF2": 0.0, "r²SCAN+rVV10": 0.0, "optB88-vdW": 0.0, "RPBE": 0.0}, {"member": "β-Mo₂N(001)", "note": "On a nitride the model has only some of the states through which a real cycle may run, and the metal has to lose its halogens and organic ligands before it joins the film. That can decide the outcome, so a lack of growth may be false.", "rev-vdW-DF2": 0.0, "r²SCAN+rVV10": 0.0, "optB88-vdW": 0.0, "RPBE": 0.0}], "agreement": {"margin": 25.0, "all methods but RPBE": {"on_each_member's_sign": {"agree": 0, "disagree": 0, "too_close_to_tell": 2}, "on_each_pair's_order": {"agree": 0, "disagree": 0, "too_close_to_tell": 1}}, "all methods": {"on_each_member's_sign": {"agree": 0, "disagree": 0, "too_close_to_tell": 2}, "on_each_pair's_order": {"agree": 0, "disagree": 0, "too_close_to_tell": 1}}, "r²SCAN+rVV10 against rev-vdW-DF2": {"on_each_member's_sign": {"agree": 0, "disagree": 0, "too_close_to_tell": 2}, "on_each_pair's_order": {"agree": 0, "disagree": 0, "too_close_to_tell": 1}, "mean_difference": 0.0, "mean_absolute_difference_as_percent_of_the_mean_size": null, "mean_absolute_difference_in_changes_between_members_as_percent_of_their_mean_size": null}, "optB88-vdW against rev-vdW-DF2": {"on_each_member's_sign": {"agree": 0, "disagree": 0, "too_close_to_tell": 2}, "on_each_pair's_order": {"agree": 0, "disagree": 0, "too_close_to_tell": 1}, "mean_difference": 0.0, "mean_absolute_difference_as_percent_of_the_mean_size": null, "mean_absolute_difference_in_changes_between_members_as_percent_of_their_mean_size": null}, "RPBE against rev-vdW-DF2": {"on_each_member's_sign": {"agree": 0, "disagree": 0, "too_close_to_tell": 2}, "on_each_pair's_order": {"agree": 0, "disagree": 0, "too_close_to_tell": 1}, "mean_difference": 0.0, "mean_absolute_difference_as_percent_of_the_mean_size": null, "mean_absolute_difference_in_changes_between_members_as_percent_of_their_mean_size": null}}}]}